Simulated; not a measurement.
{"formula": "(NO2)RhF6", "space_group": "P2/m", "property": "effective masses", "method": {"name": "r²SCAN+rVV10 without spin–orbit coupling or phonons, as the bare bands' conductivity masses, averaged over each edge's carriers at 300 K", "program": "The DFT code and BoltzTraP2 26.3.1"}, "notes": ["A carrier's mass is the harmonic mean over directions.", "The distance to the next band is the least at one k-point, among the states within 0.1 eV of the edge.", "The moments are held in their order, which a real crystal may have lost at 300 K. Another order, even of nearly the same energy, can halve or double a heavy mass.", "Values are capped at 50 mₑ. A heavier mass is only rough, and the interpolation's noise can make it far too light.", "The remaining notes are on the crystal's structure and ground state.", "Without a U, the gap in r²SCAN+rVV10 of a compound with moments on an open d shell can be several times too narrow.", "r²SCAN+rVV10 can choose the wrong magnetic order, or give one to a crystal that really has none."], "caution": "Some of these results are doubtful; see the notes after them.", "values": {"electron_mass_mₑ": 21, "electron_masses_by_direction_mₑ": {"along a": 7.9, "along b": "over 50", "along c": "over 50"}, "electron_density_of_states_mass_mₑ": 15, "effective_density_of_conduction_states_at_300_K_per_cm3": 1.5e+21, "distance_to_the_next_conduction_band_of_its_spin_eV": 0.0, "hole_mass_mₑ": 46, "hole_masses_by_direction_mₑ": {"along a": 23, "along b": 49, "normal to the ab plane": "over 50"}, "hole_density_of_states_mass_mₑ": 27, "effective_density_of_valence_states_at_300_K_per_cm3": 3.4e+21, "distance_to_the_next_valence_band_of_its_spin_eV": 0.46}, "structure": {"cell": {"a": 4.625, "b": 5.567, "c": 4.74, "beta": 91.54}, "sites": [["Rh", "1a", 0, 0, 0], ["N", "1h", 0.5, 0.5, 0.5], ["O", "2n", 0.3133, 0.5, 0.3461], ["F", "2m", 0.249, 0, 0.3072], ["F", "4o", 0.2189, 0.244, 0.832]], "relaxed_in": "r²SCAN+rVV10", "starting_structure": "a guess, made by putting other elements into another crystal's structure, and relaxing or resizing it with learned potentials"}, "ground_state": {"method": "r²SCAN+rVV10", "program": "dft", "energy_above_hull_meV_per_atom": 0, "magnetic_order": "antiferromagnetic"}, "notes_on_the_results": {"notes": ["Electrons: 7.93 mₑ along a, 98 along b and 130 along c, with a harmonic mean of 20.8. Their density-of-states mass, with all bands and valleys, is 15.3 mₑ. At the edge's own wavevector, the next band of its spin lies 0.16 eV higher. Among the states within 0.1 eV of the edge, that vertical distance falls to zero.", "Holes: 22.7 mₑ along a, 49.4 along b and 700 normal to the ab plane, with a harmonic mean of 45.7. Their density-of-states mass, with all bands and valleys, is 26.6 mₑ. At the edge's own wavevector, the next band of its spin lies 0.55 eV lower. Among the states within 0.1 eV of the edge, that vertical distance falls to about 0.46 eV.", "The gap of these bands, 0.33 eV, is well under HSE06's, 2.06, so their edges may be other states than the real ones, or have other shapes.", "The magnetic cell is twice as large as the crystal's primitive cell. That folds the bands, so the next band can be the same one, brought from another wavevector.", "The remaining notes are on the crystal's structure and ground state.", "The crystal's relaxation began in space group Cmmm with 10 atoms in the primitive cell, and didn't keep that symmetry.", "The ground state leaves out spin–orbit coupling, which is strong on Rh, and can change or remove the moments, and with them the order and any gap."], "on_the_method": {"known_error": "We have no test on magnets or on crystals of molecules or on bands as narrow as its electrons' and holes', whose masses depend strongly on the functional, and whose real carriers often hop as small polarons."}}, "run_times": {"this_property": ["r²SCAN+rVV10 single point with band energies, 5 runs (20 atoms, 192 k-points, spin-polarised): from 14 s (bands at 1 k-point) to 80 s (bands at 320 k-points) on 16 vCPUs (Intel Xeon), summing to 3.4 min.", "BoltzTraP2, band interpolation and Boltzmann transport (20 atoms, 8 bands, 72 irreducible k-points): 3 s on 4 vCPUs (AMD EPYC).", "Together these used 54 vCPU-minutes."]}}